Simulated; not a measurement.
{"property": "binding of a point defect to a dislocation", "host": "Ir", "host_structure": "fcc", "dislocation": "1/2⟨110⟩ 60° dislocation", "burgers_vector": "1/2⟨110⟩, 2.71 Å long", "line": "⟨110⟩", "glide_plane": "{111}", "defect": "Al in place of Ir", "series": ["Substitutes for Ir, and its vacancy, at the 1/2⟨110⟩ 60° dislocation in Ir, by defect", "Al in place of Ir at the dislocations of Ir, by dislocation", "Substitutional Al at the 1/2⟨110⟩ 60° dislocation in fcc elements, by host"], "definition": "The defect's energy in the perfect crystal less that at its best place found at the core, each over the same cell without it, so that a positive value means attraction. The defect is defined by the atoms added and removed, and may take any shape.", "cell": "A periodic cell of 630 atoms, 8.1 Å long along the line, has two straight dislocations of opposite sign. Each lies 24 Å from the nearest other, and the cell was strained to cancel its mean normal stresses across the line, which leaves shear stresses of up to 2.5 GPa. Like dislocations repeat every 41 Å on a glide plane, which makes a split or spread core narrower than a lone one. One dislocation takes the defect.", "method": "Plane-wave PAW DFT in our DFT code, at 0 K, with no vibrations or spin–orbit coupling. Every run has a cutoff of 330 eV (the middle of its fade, and below the program's default for many elements), with our DFT code's larger frozen core for Ir, and Gaussian smearing of 0.25 eV. PBEsol relaxed the structures, at its own lattice. The values in r²SCAN and RPBE are single points on those, scaled to each one's own volume. Each supercell's energy follows our DFT code's search for lower electronic states, magnetic ones included. The reference is a perfect supercell of 243 atoms with the same length along the line. Forces are under 0.02 eV/Å, with the atoms over 11 Å across the line from the defect held, on a 1×1×2 k-mesh that is shifted by a quarter step. Half-shifted meshes of 2×2×8 and 3×3×8 in the two cells, run from the same moments with no new search, change PBEsol's binding by +0.02 eV, which is added to each method's value. They also decide between places within 0.08 eV.", "search": "At the core the learned potential PET-MAD made 42 relaxations, from unlike sites and from random leaps. DFT relaxed 5 structures: the lowest of those and some sites picked for their strain or bonding. The perfect crystal was searched likewise, with 1 in DFT.", "known_errors": "This kind of calculation narrowly missed its check against measurements. r²SCAN gave 9 of 13 bindings within a factor of 1.5 (median error 18%), while H in Al, N in Fe, O in Ta and Ag in Al were 36 to 70% too weak. Differences between like cases had 13 of 16 signs right, but a median error of 53%, where 50% was allowed. That covers only the hosts Al, Fe, Ni, Cu, Ag, Ta and W. In a test with embedded-atom potentials, this cell bound a vacancy 15% more strongly in Al and 26% more strongly in Cu than a cell over twice as wide. In 5 DFT repeats, a line at least half as long again changed the binding by 0.015 eV (3%) on average. In 11 random cases, a search twice as wide and from another seed changed none by over 0.03 eV (3%). On nine bindings in Al, Cu, Mo and W, eight of them in smaller cells, r²SCAN in VASP differed by 0.012 eV (2%) on average, and by at most 0.035 eV (9%). On 27 in Al, Nb and Ta it differed by 0.029 eV (4%) on average, and most for Fe, whose moments differed too: by 0.12 eV (14%) in Ta, and by 0.23 eV in Nb, where our DFT code found no binding. In 58 tests of r²SCAN, PBEsol and RPBE on small cells, these settings gave forces within 0.5% of those at 600 eV with the default cores.", "binding_energy_eV": {"PBEsol": 0.44, "r²SCAN": 0.4, "RPBE": 0.39}, "agreement": "All find attraction. They span 0.05 eV, or 12% of their mean size.", "by_place": {"about": "PBEsol's binding at each unlike place that it relaxed, on the relaxations' mesh, plus the finer meshes' change of the best place's binding. So the other rows can be 0.1 eV off.", "columns": ["x from the core's middle (Å)", "y", "the clean site's volume (% over the crystal's)", "nearest atoms", "binding (eV)"], "rows": [[-3.3, 1.3, 8.2, "12 Ir at 2.60–3.05 Å", 0.44], [-1.3, -0.9, -1.8, "12 Ir at 2.53–3.06 Å", 0.39], [-3.5, -0.9, -2.1, "11 Ir at 2.53–2.79 Å", 0.33], [-2.8, -3.2, -3.2, "12 Ir at 2.58–2.77 Å", 0.17], [0.2, -12.1, -0.2, "12 Ir at 2.69–2.72 Å", 0.06, "between the dislocations"]]}, "structures_in_PBEsol": {"about": "Of the main states. Atoms are given in Å from the guest, with z along the line, and at the core y normal to {111}. The crystal's nearest neighbours are 2.71 Å apart. A Löwdin charge depends on its basis, and suits only a comparison of the two places.", "clean_core": {"atoms_unlike_the_crystal's_by_common_neighbour_analysis_in_2.71_ang_of_line": {"hcp": 7, "other": 3}}, "at_the_core": {"ang_from_the_core's_middle": 3.6, "side": "away from the extra half-plane (stretched)", "clean_site's_Voronoi_volume_percent_over_the_crystal's": 8.2, "nearest_atoms": "12 Ir at 2.60–3.05 Å", "ang_off_its_site": 0.04, "host_atoms_that_moved_over_0.3_bonds": 0, "Lowdin_charge_e": -0.52, "moment_added_to_the_cell_muB": 0.0, "atoms": ["Al 0.00 0.00 0.00", "Ir -0.17 -2.27 1.25", "Ir -0.89 2.14 -1.23", "Ir 0.04 -0.01 -2.65", "Ir 0.03 0.00 2.67", "Ir 1.60 2.14 0.14", "Ir -0.18 -2.31 -1.46", "Ir -0.92 2.17 1.47", "Ir 2.56 0.00 -1.34", "Ir 2.58 0.00 1.40", "Ir -2.68 0.06 1.37", "Ir -2.69 0.06 -1.36", "Ir 2.05 -2.25 -0.11", "Ir -2.38 -2.21 -0.07", "Ir 1.59 2.15 -2.56", "Ir 1.59 2.15 2.84", "Ir 2.05 -2.27 2.59", "Ir -3.33 2.29 0.08"]}, "in_the_perfect_crystal": {"nearest_atoms": "12 Ir at 2.68–2.71 Å", "ang_off_its_site": 0.0, "host_atoms_that_moved_over_0.3_bonds": 0, "Lowdin_charge_e": -0.53, "moment_added_to_the_cell_muB": 0.0, "atoms": ["Al 0.00 0.00 0.00", "Ir 0.00 0.00 2.68", "Ir 0.00 0.00 -2.68", "Ir -0.78 2.21 1.35", "Ir 0.78 -2.21 -1.35", "Ir 1.56 2.21 0.00", "Ir -1.56 -2.21 0.00", "Ir -0.78 2.21 -1.35", "Ir 2.35 0.00 1.35", "Ir -2.35 0.00 -1.35", "Ir 0.78 -2.21 1.35", "Ir 2.35 0.00 -1.35", "Ir -2.35 0.00 1.35", "Ir 1.56 2.20 2.70", "Ir -1.56 -2.20 -2.70", "Ir 1.56 2.20 -2.70", "Ir -1.56 -2.20 2.71", "Ir -3.12 2.21 0.00", "Ir 3.12 -2.21 0.00"]}}, "run_times": ["PBEsol relaxation of the host alone in the dipole's cell, with a search for lower electronic states, in our DFT code (630 atoms): 256 s on one H200.", "a search of a defect's sites and shapes, with the learned potential PET-MAD, 2 runs (243 to 630 atoms): 121 to 286 s each on 16 vCPUs (AMD EPYC).", "PBEsol relaxation of the defect in the dipole's cell, with a search for lower electronic states, in our DFT code, 4 runs (630 atoms): 207 to 225 s each on one H100.", "PBEsol relaxation of the defect in the dipole's cell, with a search for lower electronic states, in our DFT code (630 atoms): 224 s on one H200.", "PBEsol single point of the host alone in the dipole's cell, on a finer mesh, in our DFT code, 2 runs (630 atoms): 245 to 369 s each on one H200.", "PBEsol single point of the defect in the dipole's cell, on a finer mesh, in our DFT code (630 atoms): 315 s on one H200.", "PBEsol single point of the defect in the dipole's cell, on a finer mesh, in our DFT code, which lacked memory, which ended unfinished: 719 s on 32 vCPUs (AMD EPYC).", "PBEsol single point of the defect in the dipole's cell, on a finer mesh, in our DFT code, 2 runs (630 atoms): 325 to 327 s each on one H100.", "r²SCAN single point of the defect in the dipole's cell, with a search for lower electronic states, in our DFT code (630 atoms): 278 s on one H200.", "r²SCAN single point of the host alone in the dipole's cell, with a search for lower electronic states, in our DFT code (630 atoms): 294 s on one H200.", "RPBE single point of the defect in the dipole's cell, with a search for lower electronic states, in our DFT code (630 atoms): 178 s on one H200.", "RPBE single point of the host alone in the dipole's cell, with a search for lower electronic states, in our DFT code (630 atoms): 198 s on one H200.", "PBEsol relaxation of the host alone in the perfect supercell, with a search for lower electronic states, in our DFT code (243 atoms): 751 s on 16 vCPUs (AMD EPYC).", "PBEsol relaxation of the defect in the perfect supercell, with a search for lower electronic states, in our DFT code (243 atoms): 717 s on 16 vCPUs (AMD EPYC).", "PBEsol single point of the host alone in the perfect supercell, on a finer mesh, in our DFT code (243 atoms): 41 s on one H200.", "PBEsol single point of the defect in the perfect supercell, on a finer mesh, in our DFT code (243 atoms): 34 s on one H200.", "r²SCAN single point of the defect in the perfect supercell, with a search for lower electronic states, in our DFT code (243 atoms): 1,475 s on 16 vCPUs (AMD EPYC).", "r²SCAN single point of the host alone in the perfect supercell, with a search for lower electronic states, in our DFT code (243 atoms): 1,219 s on 16 vCPUs (AMD EPYC).", "RPBE single point of the defect in the perfect supercell, with a search for lower electronic states, in our DFT code (243 atoms): 597 s on 16 vCPUs (AMD EPYC).", "RPBE single point of the host alone in the perfect supercell, with a search for lower electronic states, in our DFT code (243 atoms): 890 s on 16 vCPUs (AMD EPYC)."]}